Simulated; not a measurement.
{"material": "Fm-3m TiN(100) on P6₃/mmc CaIn₂P₂(0001)", "family": "metals on semiconductors and insulators", "design": {"substrate": "CaIn2P2", "film": "TiN", "fit": 1}, "method": "One abrupt interface between two stoichiometric slabs in vacuum, at 0 K, with the film strained to the substrate. Indices are on the axes of each space group's standard setting. Each crystal was relaxed beforehand in r²SCAN+rVV10 in VASP. The learned potential PET-MAD ranked its faces and endings, and with D3 chose the arrangement, and but for magnetic metals and some other magnets set the film's thinning and inner displacements and each slab's far face, which DFT holds as they are. r²SCAN+rVV10 in our DFT code (PAW, 480 eV, dipole correction) relaxed up to 6 Å on each side of the interface, and the same atoms of each slab alone, for up to three pairs of endings. The values are those of the pair with the highest work of separation less the cost of its two cuts, which is the potential's less what the bare slabs gain in DFT. Band edges are those of the unstrained bulk crystals in HSE06, plus any spin–orbit shift from r²SCAN in VASP, lined up by the atoms' potentials in each slab's middle, and followed to the interface along any field there.", "check_against_measurements": {"summary": "The barriers were compared with published measurements on 249 pairs, whatever face was measured and with a pair's two barriers related by its measured gap, and were 0.45 eV off for electrons and 0.53 for holes (root mean square), with the largest misses on wide gaps. Their differences between two substrates under one metal beat predicting none, though for electrons only narrowly without the gaps of over 5 eV, but those between two metals on one substrate didn't: they were 0.44 eV off against 0.38, though 70% of those measured at 0.2 eV or more had the right sign. The works were compared with those of 62 pairs, mostly from liquid drops on ceramics or glass and then raised by 28% (the median by which the solid metals' calculated surface energies exceed their liquids' measured surface tensions), and were 0.76 J/m² too high on average, most of all on nitrides, SiC and diamond, and their differences were worse than predicting none (1.04 against 0.54 J/m²). The dipole is unchecked. Where two metals' barriers were calculated to differ by 0.65 eV or more, the measured difference was typically a third of that, so a ranking of metals is the calculation's, and may not hold in real contacts. The 25 electron barriers that were calculated at 0.6 eV or less, with 1.5 eV or more for holes, were 0.5 eV too low on average. About a fifth of the library was added after this comparison: most of its magnets, ordered alloys and semimetals, every crystal of over 24 atoms, and those with Pr, Nd or a noble gas. Eleven electron barriers with those metals, seven of them Cr's, were then 0.77 eV off, or 0.43 without Cr on BN, which was 2.2 eV too low. Three more were stopped unfinished.", "properties": {"electron barrier": {"bar": "missed, with an error in a change of substrate of 0.63 eV, against a bar of 0.40 and 1.31 for predicting no change", "least_change_taken_as_resolved": "0.65 eV"}, "hole barrier": {"bar": "missed, with an error in a change of substrate of 0.80 eV, against a bar of 0.40 and 1.71 for predicting no change", "least_change_taken_as_resolved": "0.8 eV"}}, "failed": {"a barrier's change between two metals on one substrate": "an error of 0.44 eV, against a bar of 0.40 and 0.38 for predicting no change", "work of separation": "an error in a change of 1.04 J/m², against a bar of 0.45 and 0.54 for predicting no change"}}, "known_limit": "Against measurements of liquid metals on crystals with a gap, this method's works of separation did worse than predicting no change. They are those of ideal, clean faces, and can be many times the measured ones, above all on diamond, SiC and nitrides.", "warnings": ["Nothing tests how far the two crystals would react in time, or whether this interface could be grown. Other faces, endings or oxygen contents can give very different values."], "caution": "Some of these results are doubtful; see the notes after them.", "substrate": {"formula": "CaIn2P2", "space_group": "P6_3/mmc", "lattice_lengths_A": [4.036, 4.036, 17.422], "face": "(0001)", "cells_in_the_ending": 1, "outer_planes_before_relaxing": "In, P at 1.2 Å, Ca at 3.0 Å", "on_the_relaxed_bare_face": "each element's outermost atom lies at a depth of 0.0 Å for In, 1.5 Å for P and 3.5 Å for Ca", "hse06_gap_eV": 1.14, "r2scan_rvv10_gap_without_spin_orbit_coupling_eV": 0.86, "spin_orbit_coupling_included": true, "bare_ionisation_energy_eV": 4.42, "bare_electron_affinity_eV": 3.28}, "film": {"formula": "TiN", "space_group": "Fm-3m", "lattice_lengths_A": [4.233, 4.233, 4.233], "face": "(100)", "cells_in_the_ending": 1, "outer_planes_before_relaxing": "TiN, TiN at 2.1 Å", "on_the_relaxed_bare_face": "each element's outermost atom lies at a depth of 0.0 Å for N and 0.2 Å for Ti", "note": "The lattice lengths are the unstrained crystal's, and the bare levels the strained film's.", "bare_work_function_eV": 2.75}, "fit": "5 cells of TiN(100) on 3 of CaIn₂P₂(0001), with [001] along [11-20], in 42.3 Å² and 105 atoms; the film is strained by −0.9% and −4.7% in the plane and +1.2% along its normal", "values": {"electron_barrier_eV": 1.17, "hole_barrier_eV": -0.03, "work_of_separation_J_per_m2": 1.28, "shortest_distance_across_A": 2.36, "interface_dipole_eV": -1.71}, "standard_errors": {"electron_barrier_eV": 0.2, "hole_barrier_eV": 0.2, "interface_dipole_eV": 0.2}, "definitions": {"electron_barrier_eV": "The substrate's conduction edge less the Fermi level.", "hole_barrier_eV": "The Fermi level less the substrate's valence edge.", "work_of_separation_J_per_m2": "The energy to part the interface into two relaxed slabs, with the film still strained.", "shortest_distance_across_A": "The shortest distance between an atom of the substrate and one of the film.", "interface_dipole_eV": "How far joining raises the film's levels against the substrate's, from where a common vacuum level puts them.", "standard_errors": "Rough allowances for tied endings, a field in a slab, charge in r²SCAN's bands or a semimetal's gap on the k-mesh. They aren't statistical, and leave out the method's own error."}, "search": ["the learned potential PET-MAD, with D3's dispersion, relaxed 32 placings, and has a work of separation of 1.23 J/m² for this one", "CaIn₂P₂ ends, before relaxing and in one cell of its face, in In, P at 1.2 Å, Ca at 3.0 Å", "TiN ends, before relaxing and in one cell of its face, in TiN, TiN at 2.1 Å"], "other_endings": [], "bonding": "shortest distance across 2.36 Å (N–In, the film's atom first); contacts within 1.17 times their covalent radii and 0.7 Å of both atoms' shortest: N–In 2.4 per nm² at 2.36 Å, Ti–In 4.7 per nm² at 2.83–2.87 Å", "structure": {"cell_A": [[4.036, 0.0, 0.0], [-2.018, 10.485, 0.0], [0.0, 0.0, 50.4]], "symbols": "In P Ca P In In P Ca P In In P Ca P In In P Ca P In In P Ca P In In P Ca P In In P Ca P In In P Ca P In In P Ca P In Ti N Ti N Ti N Ti N Ti N Ti N Ti N Ti N Ti N Ti N Ti N Ti N Ti N Ti N Ti N Ti N Ti N Ti N Ti N Ti N Ti N Ti N Ti N Ti N Ti N Ti N Ti N Ti N Ti N Ti N", "substrate_atoms": 45, "positions_from_the_learned_potential_A": [[2.02, 1.16, 6.74], [0.0, 2.33, 7.99], [0.0, 0.0, 9.72], [2.02, 1.16, 11.54], [0.0, 2.33, 12.71], [0.0, 2.33, 15.49], [2.02, 1.16, 16.67], [0.0, 0.0, 18.46], [0.0, 2.33, 20.25], [2.02, 1.16, 21.43], [2.02, 1.16, 24.21], [0.0, 2.33, 25.38], [-0.0, 0.01, 27.16], [2.02, 1.14, 29.13], [-0.0, 2.35, 30.14], [-0.0, 4.66, 6.74], [2.02, 5.83, 7.99], [2.02, 3.5, 9.72], [0.0, 4.66, 11.54], [2.02, 5.82, 12.71], [2.02, 5.82, 15.49], [0.0, 4.66, 16.67], [2.02, 3.49, 18.46], [2.02, 5.82, 20.25], [0.0, 4.66, 21.43], [0.0, 4.66, 24.21], [2.02, 5.82, 25.38], [2.02, 3.51, 27.22], [-0.0, 4.65, 29.03], [2.02, 5.98, 30.14], [2.02, 8.15, 6.74], [0.0, 9.32, 7.99], [0.0, 6.99, 9.72], [2.02, 8.15, 11.54], [0.0, 9.32, 12.71], [0.0, 9.32, 15.49], [2.02, 8.15, 16.67], [0.0, 6.99, 18.46], [0.0, 9.32, 20.25], [2.02, 8.15, 21.43], [2.02, 8.15, 24.21], [0.0, 9.32, 25.38], [-0.0, 6.97, 27.13], [2.02, 8.16, 28.68], [-0.0, 9.1, 30.09], [2.03, 0.13, 43.45], [0.01, 0.13, 43.66], [0.01, 0.13, 41.42], [2.03, 0.13, 41.44], [2.03, 0.13, 39.32], [0.01, 0.13, 39.29], [0.01, 0.13, 37.13], [2.03, 0.13, 37.19], [2.03, 0.13, 35.06], [0.01, 0.13, 35.02], [0.01, 0.11, 33.02], [2.03, 0.15, 32.89], [2.03, 4.33, 43.45], [0.01, 4.33, 43.66], [0.01, 4.33, 41.42], [2.03, 4.33, 41.44], [2.03, 4.33, 39.32], [0.01, 4.33, 39.29], [0.01, 4.33, 37.13], [2.03, 4.33, 37.19], [2.02, 4.33, 35.04], [0.01, 4.32, 35.01], [0.01, 4.35, 32.99], [2.03, 4.32, 32.87], [0.01, 2.23, 43.45], [2.03, 2.23, 43.66], [2.03, 2.23, 41.42], [0.01, 2.23, 41.44], [0.01, 2.23, 39.32], [2.03, 2.23, 39.29], [2.03, 2.23, 37.13], [0.01, 2.23, 37.18], [0.01, 2.23, 35.06], [2.03, 2.23, 35.02], [2.03, 2.22, 33.0], [0.01, 2.23, 32.65], [2.03, 8.52, 43.45], [0.01, 8.52, 43.66], [0.01, 8.52, 41.42], [2.03, 8.52, 41.44], [2.03, 8.52, 39.32], [0.01, 8.52, 39.29], [0.01, 8.52, 37.14], [2.03, 8.52, 37.19], [2.03, 8.51, 35.06], [0.01, 8.52, 35.02], [0.01, 8.53, 32.93], [2.03, 8.53, 32.88], [0.01, 6.42, 43.45], [2.03, 6.43, 43.66], [2.03, 6.42, 41.42], [0.01, 6.42, 41.44], [0.01, 6.43, 39.32], [2.03, 6.42, 39.29], [2.03, 6.42, 37.14], [0.01, 6.42, 37.19], [0.01, 6.43, 35.05], [2.03, 6.42, 35.03], [2.03, 6.42, 32.94], [0.01, 6.43, 32.88]], "relaxed_positions_A": [[2.02, 1.16, 6.74], [0.0, 2.33, 7.99], [0.0, 0.0, 9.72], [2.02, 1.16, 11.54], [0.0, 2.33, 12.71], [0.0, 2.33, 15.49], [2.02, 1.16, 16.67], [0.0, 0.0, 18.46], [0.0, 2.33, 20.25], [2.02, 1.16, 21.43], [2.02, 1.16, 24.21], [0.0, 2.33, 25.38], [0.0, 0.01, 27.16], [2.02, 1.13, 29.13], [0.0, 2.34, 30.13], [-0.0, 4.66, 6.74], [2.02, 5.83, 7.99], [2.02, 3.5, 9.72], [0.0, 4.66, 11.54], [2.02, 5.82, 12.71], [2.02, 5.82, 15.49], [0.0, 4.66, 16.67], [2.02, 3.49, 18.46], [2.02, 5.82, 20.25], [0.0, 4.66, 21.43], [0.0, 4.66, 24.21], [2.02, 5.82, 25.38], [2.02, 3.51, 27.22], [0.0, 4.66, 29.05], [2.02, 5.99, 30.16], [2.02, 8.15, 6.74], [0.0, 9.32, 7.99], [0.0, 6.99, 9.72], [2.02, 8.15, 11.54], [0.0, 9.32, 12.71], [0.0, 9.32, 15.49], [2.02, 8.15, 16.67], [0.0, 6.99, 18.46], [0.0, 9.32, 20.25], [2.02, 8.15, 21.43], [2.02, 8.15, 24.21], [0.0, 9.32, 25.38], [0.0, 6.97, 27.13], [2.02, 8.17, 28.71], [0.0, 9.11, 30.12], [2.02, 0.13, 43.51], [0.01, 0.13, 43.73], [0.0, 0.13, 41.48], [2.02, 0.13, 41.5], [2.02, 0.13, 39.39], [0.01, 0.13, 39.35], [0.01, 0.13, 37.17], [2.03, 0.13, 37.25], [2.02, 0.13, 35.09], [0.01, 0.13, 35.06], [0.01, 0.11, 33.04], [2.02, 0.15, 32.98], [2.02, 4.33, 43.51], [0.01, 4.33, 43.73], [0.0, 4.33, 41.48], [2.02, 4.33, 41.5], [2.02, 4.33, 39.39], [0.01, 4.33, 39.35], [0.01, 4.33, 37.17], [2.02, 4.33, 37.25], [2.03, 4.33, 35.08], [0.01, 4.33, 35.06], [0.01, 4.35, 33.03], [2.02, 4.31, 32.95], [0.01, 2.23, 43.51], [2.02, 2.23, 43.73], [2.02, 2.23, 41.48], [0.01, 2.23, 41.5], [0.01, 2.23, 39.39], [2.03, 2.23, 39.35], [2.03, 2.23, 37.17], [0.01, 2.23, 37.24], [0.01, 2.23, 35.17], [2.03, 2.23, 35.03], [2.03, 2.23, 33.01], [0.01, 2.23, 32.49], [2.02, 8.52, 43.51], [0.01, 8.52, 43.73], [0.0, 8.52, 41.48], [2.02, 8.52, 41.5], [2.02, 8.52, 39.39], [0.01, 8.52, 39.35], [0.01, 8.53, 37.2], [2.02, 8.52, 37.25], [2.03, 8.51, 35.1], [0.01, 8.52, 35.07], [0.0, 8.53, 32.94], [2.02, 8.53, 32.93], [0.01, 6.42, 43.51], [2.02, 6.43, 43.73], [2.02, 6.42, 41.48], [0.01, 6.42, 41.5], [0.01, 6.43, 39.39], [2.03, 6.42, 39.35], [2.03, 6.42, 37.19], [0.01, 6.42, 37.25], [0.01, 6.44, 35.1], [2.02, 6.43, 35.07], [2.03, 6.42, 32.95], [0.01, 6.42, 32.94]], "largest_force_eV_per_A": 0.05}, "notes_on_the_results": {"warnings": ["Alone, the slab of CaIn₂P₂ has states deep in its gap, as a face that isn't fully reconstructed does. Its bare levels, the dipole and the work may therefore be far from a real surface's, and so may the line-up where the crystals hardly bond.", "The Fermi level has reached r²SCAN's own valence band, whose carriers hold it back, so the barriers are less sure. The edges are read just behind the relaxed atoms.", "A negative barrier's size isn't reliable, since the edges were corrected after the charge had settled, and the k-mesh misses the band's extremum. It means that there is little or no barrier, and that the other is about the gap."]}, "run_times": ["structure search with the learned potential PET-MAD and D3 (105 atoms): 75 s on 16 vCPUs (Intel Xeon).", "r²SCAN+rVV10 potentials and edges of a bulk crystal in our DFT code (10 atoms): 14 s on 16 vCPUs (Intel Xeon).", "HSE06 band edges of a bulk crystal in our DFT code (10 atoms): 13 s on 16 vCPUs (Intel Xeon).", "r²SCAN+rVV10 relaxation of a slab in our DFT code, 3 runs (45 to 105 atoms): 50 to 351 s each on 16 vCPUs (AMD EPYC, Intel Xeon).", "r²SCAN+rVV10 single point of a slab in our DFT code, 3 runs (45 to 105 atoms): 60 to 324 s each on 16 vCPUs (AMD EPYC)."]}